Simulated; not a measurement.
{"formula": "Fr2Rb3AtO6", "space_group": "C2/m", "property": "effective masses", "method": {"name": "r²SCAN without spin–orbit coupling or phonons, as the bare bands' conductivity masses, averaged over each edge's carriers at 300 K", "program": "The DFT code and BoltzTraP2 26.3.1"}, "notes": ["A carrier's mass is the harmonic mean over directions.", "The distance to the next band is the least at one k-point, among the states within 0.1 eV of the edge.", "Spin–orbit coupling on its heavy atoms can change the masses markedly.", "Coordinates of k are in the reciprocal axes of the conventional cell.", "The remaining notes are on the crystal's structure and ground state.", "Nearly all the compounds of At and Fr from which the hull is built are copies of like elements' compounds, so a missing competing phase is likelier than usual.", "Spin–orbit coupling, left out unless a result names it, is strong in At. In our r²SCAN tests it raised four astatides' formation energies by 0.2 eV per At atom, lowered KAtF₄'s by as much, and narrowed the astatides' gaps by up to 0.9 eV.", "The gap in r²SCAN is typically 20 to 30% too narrow, by our tests."], "caution": "Some of these results are doubtful; see the notes after them.", "structure": {"cell": {"a": 6.938, "b": 11.907, "c": 6.97, "beta": 112.59}, "sites": [["Fr", "4g", 0, 0.3229, 0], ["Rb", "2a", 0, 0, 0], ["Rb", "4h", 0, 0.1653, 0.5], ["At", "2d", 0, 0.5, 0.5], ["O", "4i", 0.3307, 0, 0.681], ["O", "8j", 0.1895, 0.3799, 0.6829]], "relaxed_in": "r²SCAN", "starting_structure": "a guess, made by putting other elements into another crystal's structure, with its cell estimated from like compounds, by learned potentials and a fit to DFT's volumes"}, "values": {"electron_mass_mₑ": 0.6, "electron_masses_by_direction_mₑ": {"at 3° from the normal to the ab plane": 0.54, "along b": 0.59, "at 3° from a": 0.68}, "electron_density_of_states_mass_mₑ": 0.57, "effective_density_of_conduction_states_at_300_K_per_cm3": 1.1e+19, "conduction_bottom_at": "Γ", "distance_to_the_next_conduction_band_eV": 2.75, "hole_mass_mₑ": 8.7, "hole_masses_by_direction_mₑ": {"along [101]": 5.5, "along [10−1]": 9.0, "along b": 19}, "hole_density_of_states_mass_mₑ": 15, "effective_density_of_valence_states_at_300_K_per_cm3": 1.5e+21, "valence_top_at": "zone-boundary point k = (0, 0, 0.5)", "distance_to_the_next_valence_band_eV": 0.0}, "ground_state": {"method": "r²SCAN", "program": "dft", "energy_above_hull_meV_per_atom": 0, "magnetic_order": "none"}, "notes_on_the_results": {"notes": ["The valence band comes within 0.02 eV of its top at Γ too.", "The gap of these bands, 1.45 eV, is well under HSE06's with spin–orbit coupling, 2.48, so their edges may be other states than the real ones, or have other shapes."], "on_the_method": {"known_error": "We have no test on bands as narrow as its holes', whose masses depend strongly on the functional, and whose real carriers often hop as small polarons."}}, "run_times": {"this_property": ["r²SCAN single point with band energies, 5 runs (12 atoms, 32 k-points): from 5 s (bands at 68 k-points) to 54 s (bands at 320 k-points) on 16 vCPUs, summing to 2.4 min.", "r²SCAN single point with band energies (12 atoms, 32 k-points, bands at 1 k-point): 15 s on 4 vCPUs (Intel Xeon).", "BoltzTraP2, band interpolation and Boltzmann transport (12 atoms, 5 bands, 492 irreducible k-points): 5 s on 4 vCPUs (AMD EPYC).", "Together these used 39 vCPU-minutes."]}}